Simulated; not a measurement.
{"material": "Cmcm ZrSi₂(010) on I4₁/amd In₂S₃(001)", "family": "metals on semiconductors and insulators", "design": {"substrate": "In2S3", "film": "ZrSi2", "fit": 1}, "method": "One abrupt interface between two stoichiometric slabs in vacuum, at 0 K, with the film strained to the substrate. Indices are on the axes of each space group's standard setting. Each crystal was relaxed beforehand in r²SCAN+rVV10 in VASP. The learned potential PET-MAD ranked its faces and endings, and with D3 chose the arrangement, and but for magnetic metals and some other magnets set the film's thinning and inner displacements and each slab's far face, which DFT holds as they are. r²SCAN+rVV10 in our DFT code (PAW, 480 eV, dipole correction) relaxed up to 6 Å on each side of the interface, and the same atoms of each slab alone, for up to three pairs of endings. The values are those of the pair with the highest work of separation less the cost of its two cuts, which is the potential's less what the bare slabs gain in DFT. That pair's bare film is then compared, by its shape, with a table, made once beforehand, of the substrates that this library's calculations relaxed for the same cut of its face. Here the most like of them lies clearly above the lowest in a cell that tiles this one, of those with no more paired anions. So the film is also started from that lowest slab, strained to fit, and relaxed and run in the same way as the search's. It ends 0.10 J/m² lower, so the work of separation, the film's bare levels and the dipole are that film's. Band edges are those of the unstrained bulk crystals in HSE06, plus any spin–orbit shift, lined up by the atoms' potentials in each slab's middle, and followed to the interface along any field there. The spin–orbit shifts of In₂S₃ are from r²SCAN in VASP. For In₂S₃, VASP's first run ended with a residual of over 0.02 in its density, so the shifts are a second's, which left the kinetic energy's density unmixed.", "check_against_measurements": {"summary": "The barriers were compared with published measurements on 249 pairs, whatever face was measured and with a pair's two barriers related by its measured gap, and were 0.45 eV off for electrons and 0.53 for holes (root mean square), with the largest misses on wide gaps. Their differences between two substrates under one metal beat predicting none, though for electrons only narrowly without the gaps of over 5 eV, but those between two metals on one substrate didn't: they were 0.44 eV off against 0.38, though 70% of those measured at 0.2 eV or more had the right sign. The works were compared with those of 62 pairs, mostly from liquid drops on ceramics or glass and then raised by 28% (the median by which the solid metals' calculated surface energies exceed their liquids' measured surface tensions), and were 0.76 J/m² too high on average, most of all on nitrides, SiC and diamond, and their differences were worse than predicting none (1.04 against 0.54 J/m²). The dipole is unchecked. Where two metals' barriers were calculated to differ by 0.65 eV or more, the measured difference was typically a third of that, so a ranking of metals is the calculation's, and may not hold in real contacts. The 25 electron barriers that were calculated at 0.6 eV or less, with 1.5 eV or more for holes, were 0.5 eV too low on average. About a fifth of the library was added after this comparison: most of its magnets, ordered alloys and semimetals, every crystal of over 24 atoms, and those with Pr, Nd or a noble gas. Eleven electron barriers with those metals, seven of them Cr's, were then 0.77 eV off, or 0.43 without Cr on BN, which was 2.2 eV too low. Three more were stopped unfinished.", "properties": {"electron barrier": {"bar": "missed, with an error in a change of substrate of 0.63 eV, against a bar of 0.40 and 1.31 for predicting no change", "least_change_taken_as_resolved": "0.65 eV"}, "hole barrier": {"bar": "missed, with an error in a change of substrate of 0.80 eV, against a bar of 0.40 and 1.71 for predicting no change", "least_change_taken_as_resolved": "0.8 eV"}}, "failed": {"a barrier's change between two metals on one substrate": "an error of 0.44 eV, against a bar of 0.40 and 0.38 for predicting no change", "work of separation": "an error in a change of 1.04 J/m², against a bar of 0.45 and 0.54 for predicting no change"}}, "known_limit": "Against measurements of liquid metals on crystals with a gap, this method's works of separation did worse than predicting no change. They are those of ideal, clean faces, and can be many times the measured ones, above all on diamond, SiC and nitrides. Our DFT code often warns that a k-mesh, which is shifted off Γ, lacks the crystal's symmetry. For 107 bulk crystals with that warning, the HSE06 gaps were within 0.1 eV of VASP's. Its effect on the slabs is untested.", "warnings": ["Only those faces of In₂S₃ that have small cells were tried, so it may have one of lower energy.", "Nothing tests how far the two crystals would react in time, or whether this interface could be grown. Other faces, endings or oxygen contents can give very different values."], "caution": "Some of these results are doubtful; see the notes after them.", "substrate": {"formula": "In2S3", "space_group": "I4_1/amd", "lattice_lengths_A": [7.643, 7.643, 32.488], "face": "(001)", "cells_in_the_ending": 1, "outer_planes_before_relaxing": "In₂S₄, In at 1.3 Å, In₂S₄ at 2.8 Å", "on_the_relaxed_bare_face": "each element's outermost atom lies at a depth of 0.0 Å for S and 0.5 Å for In", "hse06_gap_eV": 1.93, "r2scan_rvv10_gap_without_spin_orbit_coupling_eV": 1.45, "spin_orbit_coupling_included": true, "bare_ionisation_energy_eV": 6.72, "bare_electron_affinity_eV": 4.79}, "film": {"formula": "ZrSi2", "space_group": "Cmcm", "lattice_lengths_A": [3.682, 14.811, 3.664], "face": "(010)", "cells_in_the_ending": 1, "outer_planes_before_relaxing": "Zr, Si at 0.8 Å, Si at 2.3 Å", "on_the_relaxed_bare_face": "each element's outermost atom lies at a depth of 0.0 Å for Si and 0.5 Å for Zr", "note": "The lattice lengths are the unstrained crystal's, and the bare levels the strained film's.", "bare_work_function_eV": 3.76}, "fit": "4 cells of ZrSi₂(010) on 1 of In₂S₃(001), with [001] along [010], in 58.4 Å² and 108 atoms; the film is strained by +4.3% and +3.8% in the plane and −2.6% along its normal", "values": {"electron_barrier_eV": -0.31, "hole_barrier_eV": 2.24, "work_of_separation_J_per_m2": 1.92, "shortest_distance_across_A": 2.75, "interface_dipole_eV": -0.72}, "standard_errors": {"electron_barrier_eV": 0.31, "hole_barrier_eV": 0.31, "interface_dipole_eV": 0.31}, "definitions": {"electron_barrier_eV": "The substrate's conduction edge less the Fermi level.", "hole_barrier_eV": "The Fermi level less the substrate's valence edge.", "work_of_separation_J_per_m2": "The energy to part the interface into two relaxed slabs, with the film still strained.", "shortest_distance_across_A": "The shortest distance between an atom of the substrate and one of the film.", "interface_dipole_eV": "How far joining raises the film's levels against the substrate's, from where a common vacuum level puts them.", "standard_errors": "Rough allowances for tied endings, a field in a slab, charge in r²SCAN's bands or a semimetal's gap on the k-mesh. They aren't statistical, and leave out the method's own error."}, "search": ["the learned potential PET-MAD, with D3's dispersion, relaxed 32 placings of 3 pairs of endings, and has a work of separation of 1.98 J/m² for this one, against its own bare slabs", "In₂S₃ ends, before relaxing and in one cell of its face, in In₂S₄, In at 1.3 Å, In₂S₄ at 2.8 Å", "ZrSi₂ ends, before relaxing and in one cell of its face, in Zr, Si at 0.8 Å, Si at 2.3 Å"], "other_endings": ["with ZrSi₂ ending in Si, Zr at 0.8 Å, Si₂ at 2.9 Å, the search's own cells rank 0.76 J/m² behind in the same DFT, and that pair was taken no further", "with ZrSi₂ ending in Si₂, Zr at 2.1 Å, Si at 2.9 Å, the search's own cells rank 0.83 J/m² behind in the same DFT, and that pair was taken no further"], "bonding": "shortest distance across 2.75 Å (Zr–S, the film's atom first); contacts within 1.17 times their covalent radii and 0.7 Å of both atoms' shortest: Zr–S 13.7 per nm² at 2.75–2.93 Å, Zr–In 6.8 per nm² at 2.93 Å", "structure": {"cell_A": [[7.643, 0.0, 0.0], [0.0, 7.643, 0.0], [0.0, 0.0, 50.4]], "symbols": "S S In In S S In S S In In S S In S S In In S S S S In In S S In S S In In S S In S S In In S S S S In In S S In S S In In S S In S S In In S S Si Si Zr Si Si Zr Si Si Zr Si Si Zr Si Si Zr Si Si Zr Si Si Zr Si Si Zr Si Si Zr Si Si Zr Si Si Zr Si Si Zr Si Si Zr Si Si Zr Si Si Zr Si Si Zr", "substrate_atoms": 60, "positions_from_the_learned_potential_A": [[2.12, 3.82, 7.04], [5.52, 3.82, 7.04], [3.82, 5.73, 7.6], [3.82, 1.91, 7.61], [5.58, 7.64, 7.48], [2.06, 7.64, 7.48], [7.64, 3.82, 8.37], [3.82, 5.84, 10.13], [3.82, 1.8, 10.13], [5.81, 0.0, 10.02], [1.83, 7.64, 10.02], [0.0, 1.9, 10.02], [7.64, 5.74, 10.02], [3.82, 3.82, 11.51], [5.8, 0.0, 12.58], [1.84, 0.0, 12.58], [0.0, 1.76, 12.71], [0.0, 5.88, 12.71], [1.74, 3.82, 12.85], [5.9, 3.82, 12.85], [7.64, 2.08, 15.33], [7.64, 5.56, 15.33], [2.06, 3.82, 15.47], [5.58, 3.82, 15.47], [3.82, 5.66, 15.61], [3.82, 1.98, 15.61], [0.0, 0.0, 16.68], [1.96, 3.82, 18.12], [5.68, 3.82, 18.12], [3.82, 5.73, 18.15], [3.82, 1.91, 18.15], [5.68, 7.64, 18.18], [1.96, 7.64, 18.18], [0.0, 3.82, 19.63], [3.82, 5.8, 20.7], [3.82, 1.84, 20.7], [5.58, 0.0, 20.83], [2.06, 0.0, 20.83], [0.0, 1.74, 20.98], [0.0, 5.9, 20.98], [5.9, 7.64, 23.45], [1.74, 7.64, 23.45], [7.64, 2.06, 23.6], [7.64, 5.58, 23.6], [1.84, 3.82, 23.73], [5.8, 3.82, 23.73], [3.82, 0.0, 24.78], [0.0, 1.99, 26.24], [0.0, 5.65, 26.24], [1.89, 3.82, 26.26], [5.76, 3.82, 26.26], [3.83, 5.64, 26.39], [3.83, 2.01, 26.39], [7.64, 0.0, 27.66], [1.75, 3.83, 29.02], [5.89, 3.83, 29.02], [3.83, 5.63, 28.9], [3.82, 1.99, 28.9], [5.75, 0.0, 29.18], [1.88, 0.0, 29.18], [1.92, 0.01, 43.35], [7.63, 5.74, 43.36], [7.64, 0.01, 41.24], [1.91, 5.74, 40.56], [7.64, 1.92, 39.03], [1.91, 0.01, 38.27], [1.91, 1.92, 36.17], [7.64, 0.01, 36.18], [0.0, 5.74, 34.09], [1.9, 0.01, 33.34], [0.0, 0.01, 31.83], [1.92, 1.93, 31.09], [1.92, 3.83, 43.35], [7.63, 1.91, 43.36], [7.64, 3.83, 41.24], [1.91, 1.92, 40.56], [7.64, 5.74, 39.03], [1.91, 3.83, 38.27], [1.91, 5.74, 36.17], [7.64, 3.83, 36.18], [0.0, 1.92, 34.09], [1.9, 3.83, 33.35], [0.0, 3.83, 31.81], [1.92, 5.73, 31.09], [5.74, 0.01, 43.35], [3.81, 5.74, 43.36], [3.82, 0.01, 41.24], [5.73, 5.74, 40.56], [3.82, 1.92, 39.03], [5.73, 0.01, 38.27], [5.73, 1.92, 36.17], [3.82, 0.01, 36.18], [3.82, 5.74, 34.08], [5.75, 0.01, 33.34], [3.82, 0.01, 31.89], [5.73, 1.93, 31.1], [5.74, 3.83, 43.35], [3.81, 1.91, 43.36], [3.82, 3.83, 41.24], [5.73, 1.92, 40.56], [3.82, 5.74, 39.03], [5.73, 3.83, 38.27], [5.73, 5.74, 36.17], [3.82, 3.83, 36.18], [3.82, 1.92, 34.08], [5.74, 3.83, 33.35], [3.82, 3.83, 31.88], [5.73, 5.73, 31.1]], "relaxed_positions_A": [[2.12, 3.82, 7.04], [5.52, 3.82, 7.04], [3.82, 5.73, 7.6], [3.82, 1.91, 7.61], [5.58, 7.64, 7.48], [2.06, 7.64, 7.48], [7.64, 3.82, 8.37], [3.82, 5.84, 10.13], [3.82, 1.8, 10.13], [5.81, 0.0, 10.02], [1.83, 7.64, 10.02], [0.0, 1.9, 10.02], [7.64, 5.74, 10.02], [3.82, 3.82, 11.51], [5.8, 0.0, 12.58], [1.84, 0.0, 12.58], [0.0, 1.76, 12.71], [0.0, 5.88, 12.71], [1.74, 3.82, 12.85], [5.9, 3.82, 12.85], [7.64, 2.08, 15.33], [7.64, 5.56, 15.33], [2.06, 3.82, 15.47], [5.58, 3.82, 15.47], [3.82, 5.66, 15.61], [3.82, 1.98, 15.61], [0.0, 0.0, 16.68], [1.96, 3.82, 18.12], [5.68, 3.82, 18.12], [3.82, 5.73, 18.15], [3.82, 1.91, 18.15], [5.68, 7.64, 18.18], [1.96, 7.64, 18.18], [0.0, 3.82, 19.63], [3.82, 5.8, 20.7], [3.82, 1.84, 20.7], [5.58, 0.0, 20.83], [2.06, 0.0, 20.83], [0.0, 1.74, 20.98], [0.0, 5.9, 20.98], [5.9, 7.64, 23.45], [1.74, 7.64, 23.45], [7.64, 2.06, 23.6], [7.64, 5.58, 23.6], [1.84, 3.82, 23.73], [5.8, 3.82, 23.73], [3.82, 0.0, 24.83], [0.0, 1.97, 26.22], [0.0, 5.68, 26.22], [1.87, 3.82, 26.29], [5.78, 3.82, 26.29], [3.82, 5.63, 26.38], [3.82, 2.01, 26.38], [7.64, 0.0, 27.73], [1.73, 3.82, 28.95], [5.91, 3.82, 28.95], [3.82, 5.6, 28.94], [3.82, 2.04, 28.93], [5.72, 0.0, 29.17], [1.93, 0.0, 29.16], [1.91, 0.01, 43.38], [7.63, 5.73, 43.39], [7.64, 0.0, 41.27], [1.91, 5.74, 40.59], [7.64, 1.92, 39.06], [1.91, 0.01, 38.3], [1.91, 1.92, 36.2], [7.64, 0.01, 36.21], [0.0, 5.73, 34.11], [1.89, 0.01, 33.38], [0.0, 0.01, 31.82], [1.9, 1.92, 31.15], [1.91, 3.83, 43.38], [7.63, 1.91, 43.39], [7.64, 3.82, 41.27], [1.91, 1.92, 40.59], [7.64, 5.74, 39.06], [1.91, 3.83, 38.3], [1.91, 5.74, 36.2], [7.64, 3.83, 36.21], [0.0, 1.92, 34.11], [1.89, 3.83, 33.38], [0.0, 3.83, 31.78], [1.9, 5.74, 31.15], [5.74, 0.01, 43.38], [3.81, 5.73, 43.39], [3.82, 0.0, 41.27], [5.73, 5.74, 40.59], [3.82, 1.92, 39.06], [5.73, 0.01, 38.3], [5.73, 1.92, 36.2], [3.82, 0.01, 36.21], [3.82, 5.73, 34.08], [5.75, 0.01, 33.38], [3.82, 0.01, 31.91], [5.74, 1.92, 31.15], [5.74, 3.83, 43.38], [3.81, 1.91, 43.39], [3.82, 3.82, 41.27], [5.73, 1.92, 40.59], [3.82, 5.74, 39.06], [5.73, 3.83, 38.3], [5.73, 5.74, 36.2], [3.82, 3.83, 36.21], [3.82, 1.92, 34.08], [5.76, 3.83, 33.38], [3.82, 3.83, 31.88], [5.74, 5.74, 31.15]], "largest_force_eV_per_A": 0.024}, "notes_on_the_results": {"warnings": ["The Fermi level has reached r²SCAN's own conduction band, whose carriers hold it back, so the barriers are less sure. The edges are read just behind the relaxed atoms.", "A negative barrier's size isn't reliable, since the edges were corrected after the charge had settled, and the k-mesh misses the band's extremum. It means that there is little or no barrier, and that the other is about the gap.", "The joined cell is the search's own, and wasn't started again from the lower bare film, so it may not be the lowest. A lower one would have a higher work, and could have another line-up and dipole.", "The comparison with measurements had each search's own bare slabs and joined cell, so it doesn't test a work that is found this way."]}, "run_times": ["structure search with the learned potential PET-MAD and D3 (108 atoms): 185 s on 16 vCPUs (AMD EPYC).", "r²SCAN+rVV10 potentials and edges of a bulk crystal in our DFT code (40 atoms): 16 s on 16 vCPUs (AMD EPYC).", "HSE06 band edges of a bulk crystal in our DFT code (40 atoms): 16 s on 60 vCPUs (AMD EPYC).", "r²SCAN+rVV10 relaxation of a slab in our DFT code, 7 runs (48 to 108 atoms): 18 to 340 s each on 16 vCPUs (Intel Xeon).", "r²SCAN+rVV10 single point of a slab in our DFT code, 7 runs (48 to 108 atoms): 22 to 358 s each on 16 vCPUs (Intel Xeon).", "r²SCAN+rVV10 relaxation of the film that starts from the table's slab in our DFT code (48 atoms): 58 s on 16 vCPUs (Intel Xeon).", "r²SCAN+rVV10 single point of the film that starts from the table's slab in our DFT code (48 atoms): 146 s on 16 vCPUs (Intel Xeon).", "HSE06 band edges of In₂S₃, at listed points and over the zone, in our DFT code (40 atoms): 47 s on 16 vCPUs (AMD EPYC)."]}